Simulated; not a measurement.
{"material": "Fm-3m Au(110) on Ia-3d Y₃Al₅O₁₂(110)", "family": "metals on semiconductors and insulators", "design": {"substrate": "Y3Al5O12", "film": "Au", "fit": 1}, "method": "One abrupt interface between two stoichiometric slabs in vacuum, at 0 K, with the film strained to the substrate. Indices are on the axes of each space group's standard setting. Each crystal was relaxed beforehand in r²SCAN+rVV10 in VASP. The learned potential PET-MAD ranked its faces and endings, and with D3 chose the arrangement, and but for magnetic metals and some other magnets set the film's thinning and inner displacements and each slab's far face, which DFT holds as they are. r²SCAN+rVV10 in our DFT code (PAW, 480 eV, dipole correction) relaxed up to 6 Å on each side of the interface, and the same atoms of each slab alone, for up to three pairs of endings. The values are those of the pair with the highest work of separation less the cost of its two cuts, which is the potential's less what the bare slabs gain in DFT. That pair's bare substrate is then looked up in a table, made once beforehand, of the slabs that this library's calculations relaxed for the same cut of that face. The lowest in the same cell and on the same k-mesh is taken, unless one on another mesh, or in a smaller cell that tiles this one, is clearly lower. Any with more paired anions is passed over. The table's slab is run as it stands, in this cell and on this k-mesh, and here it's 0.26 J/m² lower than the search's own. So the work of separation, the substrate's bare levels and the dipole are that slab's. The bare film is the search's own, and may not be its lowest. The field that carries the joined cell's band edges to the interface is still fitted with the search's own slab. Band edges are those of the unstrained bulk crystals in HSE06, plus any spin–orbit shift, lined up by the atoms' potentials in each slab's middle, and followed to the interface along any field there. The spin–orbit shifts of Y₃Al₅O₁₂ are from r²SCAN in VASP.", "check_against_measurements": {"summary": "The barriers were compared with published measurements on 249 pairs, whatever face was measured and with a pair's two barriers related by its measured gap, and were 0.45 eV off for electrons and 0.53 for holes (root mean square), with the largest misses on wide gaps. Their differences between two substrates under one metal beat predicting none, though for electrons only narrowly without the gaps of over 5 eV, but those between two metals on one substrate didn't: they were 0.44 eV off against 0.38, though 70% of those measured at 0.2 eV or more had the right sign. The works were compared with those of 62 pairs, mostly from liquid drops on ceramics or glass and then raised by 28% (the median by which the solid metals' calculated surface energies exceed their liquids' measured surface tensions), and were 0.76 J/m² too high on average, most of all on nitrides, SiC and diamond, and their differences were worse than predicting none (1.04 against 0.54 J/m²). The dipole is unchecked. Where two metals' barriers were calculated to differ by 0.65 eV or more, the measured difference was typically a third of that, so a ranking of metals is the calculation's, and may not hold in real contacts. The 25 electron barriers that were calculated at 0.6 eV or less, with 1.5 eV or more for holes, were 0.5 eV too low on average. About a fifth of the library was added after this comparison: most of its magnets, ordered alloys and semimetals, every crystal of over 24 atoms, and those with Pr, Nd or a noble gas. Eleven electron barriers with those metals, seven of them Cr's, were then 0.77 eV off, or 0.43 without Cr on BN, which was 2.2 eV too low. Three more were stopped unfinished.", "properties": {"electron barrier": {"bar": "missed, with an error in a change of substrate of 0.63 eV, against a bar of 0.40 and 1.31 for predicting no change", "least_change_taken_as_resolved": "0.65 eV"}, "hole barrier": {"bar": "missed, with an error in a change of substrate of 0.80 eV, against a bar of 0.40 and 1.71 for predicting no change", "least_change_taken_as_resolved": "0.8 eV"}}, "failed": {"a barrier's change between two metals on one substrate": "an error of 0.44 eV, against a bar of 0.40 and 0.38 for predicting no change", "work of separation": "an error in a change of 1.04 J/m², against a bar of 0.45 and 0.54 for predicting no change"}}, "known_limit": "Against measurements of liquid metals on crystals with a gap, this method's works of separation did worse than predicting no change. They are those of ideal, clean faces, and can be many times the measured ones, above all on diamond, SiC and nitrides.", "warnings": ["Only those faces of Y₃Al₅O₁₂ that have small cells were tried, so it may have one of lower energy.", "Nothing tests how far the two crystals would react in time, or whether this interface could be grown. Other faces, endings or oxygen contents can give very different values."], "caution": "Some of these results are doubtful; see the notes after them.", "substrate": {"formula": "Y3Al5O12", "space_group": "Ia-3d", "lattice_lengths_A": [11.98, 11.98, 11.98], "face": "(110)", "cells_in_the_ending": 1, "outer_planes_before_relaxing": "O, YAl at 0.4 Å, O₃ at 1.0 Å, Y₂Al₂O₄ at 1.6 Å (the cut goes through a plane of O₄, and leaves it partly filled, with O)", "on_the_relaxed_bare_face": "each element's outermost atom lies at a depth of 0.0 Å for O, 0.6 Å for Y and 0.7 Å for Al", "hse06_gap_eV": 6.25, "r2scan_rvv10_gap_without_spin_orbit_coupling_eV": 5.06, "spin_orbit_coupling_included": true, "bare_ionisation_energy_eV": 7.45, "bare_electron_affinity_eV": 1.2}, "film": {"formula": "Au", "space_group": "Fm-3m", "lattice_lengths_A": [4.112, 4.112, 4.112], "face": "(110)", "cells_in_the_ending": 1, "outer_planes_before_relaxing": "Au, Au at 1.5 Å, Au at 2.9 Å", "note": "The lattice lengths are the unstrained crystal's, and the bare levels the strained film's.", "bare_work_function_eV": 4.88}, "fit": "8 cells of Au(110) on 1 of Y₃Al₅O₁₂(110), with [1-12] along [1-1-1], in 101.5 Å² and 264 atoms; the film is strained by +3.0% and +3.0% in the plane and −3.2% along its normal", "values": {"electron_barrier_eV": 3.33, "hole_barrier_eV": 2.91, "work_of_separation_J_per_m2": 1.02, "shortest_distance_across_A": 2.09, "interface_dipole_eV": 0.34}, "standard_errors": {}, "definitions": {"electron_barrier_eV": "The substrate's conduction edge less the Fermi level.", "hole_barrier_eV": "The Fermi level less the substrate's valence edge.", "work_of_separation_J_per_m2": "The energy to part the interface into two relaxed slabs, with the film still strained.", "shortest_distance_across_A": "The shortest distance between an atom of the substrate and one of the film.", "interface_dipole_eV": "How far joining raises the film's levels against the substrate's, from where a common vacuum level puts them."}, "search": ["the learned potential PET-MAD, with D3's dispersion, relaxed 32 placings, and has a work of separation of 1.27 J/m² for this one, against its own bare slabs", "Y₃Al₅O₁₂ ends, before relaxing and in one cell of its face, in O, YAl at 0.4 Å, O₃ at 1.0 Å, Y₂Al₂O₄ at 1.6 Å (the cut goes through a plane of O₄, and leaves it partly filled, with O)"], "other_endings": [], "bonding": "shortest distance across 2.09 Å (Au–O, the film's atom first); contacts within 1.17 times their covalent radii and 0.7 Å of both atoms' shortest: Au–O 3.9 per nm² at 2.09–2.25 Å, Au–Al 3.9 per nm² at 2.54–2.92 Å, Au–Y 3.0 per nm² at 3.09–3.12 Å", "structure": {"cell_A": [[10.375, 0.0, 0.0], [-3.458, 9.782, 0.0], [0.0, 0.0, 46.08]], "symbols": "O Y Al O O O Y Y Al Al O O O O O O O O Al Al Al Al O O O O O O O O Y Y Al Al O O O O Y Y Al Al O O O O Y Y Al Al O O O O O O O O Al Al Al Al O O O O O O O O Y Y Al Al O O O O Y Y Al Al O O O O Y Y Al Al O O O O O O O O Al Al Al Al O O O O O O O O Y Y Al Al O O O O Y Y Al Al O O O O Y Y Al Al O O O O O O O O Al Al Al Al O O O O O O O O Y Y Al Al O O O O Y Y Al Al O O O O Y Y Al Al O O O O O O O O Al Al Al Al O O O O O O O O Y Y Al Al O O O Y Al O Au Au Au Au Au Au Au Au Au Au Au Au Au Au Au Au Au Au Au Au Au Au Au Au Au Au Au Au Au Au Au Au Au Au Au Au Au Au Au Au Au Au Au Au Au Au Au Au Au Au Au Au Au Au Au Au Au Au Au Au Au Au Au Au", "substrate_atoms": 200, "positions_from_the_learned_potential_A": [[2.89, 2.3, 6.86], [6.27, 4.74, 7.21], [4.39, 2.21, 7.62], [6.03, 1.92, 6.96], [2.37, 5.06, 7.63], [-0.4, 4.88, 7.57], [1.13, 3.18, 7.72], [0.95, 6.58, 8.05], [4.17, 7.96, 8.26], [7.53, 1.71, 7.94], [9.15, 1.07, 7.85], [2.61, 8.51, 7.96], [7.46, 6.0, 8.3], [4.8, 3.78, 8.38], [4.73, 6.34, 8.19], [7.62, 3.45, 8.39], [0.26, 8.62, 8.93], [1.24, 1.22, 8.94], [10.16, 0.24, 9.14], [-1.57, 4.86, 8.99], [3.47, 4.93, 9.06], [1.76, 9.61, 9.18], [6.73, 1.01, 9.41], [5.3, 8.72, 9.31], [2.34, 3.56, 9.75], [-0.52, 6.25, 9.81], [-0.54, 3.62, 9.94], [2.37, 6.26, 9.92], [-2.57, 8.49, 10.01], [4.19, 1.4, 9.41], [6.21, 6.73, 10.05], [6.19, 3.14, 10.21], [2.49, 1.82, 9.97], [-0.86, 7.96, 10.08], [4.67, 4.9, 10.62], [7.5, 4.93, 10.65], [2.14, 9.02, 10.87], [9.82, 0.8, 10.86], [0.88, 4.87, 11.16], [7.76, 0.02, 11.29], [2.6, 7.35, 11.27], [9.49, 2.49, 11.22], [4.29, 7.56, 11.67], [7.8, 2.3, 11.69], [-0.49, 8.42, 11.79], [2.28, 1.38, 11.7], [4.28, 0.58, 12.3], [-2.61, 9.16, 12.22], [7.79, 5.51, 12.27], [4.31, 4.3, 12.24], [5.27, 2.79, 12.27], [6.8, 6.98, 12.3], [0.14, 3.12, 12.5], [1.59, 6.66, 12.5], [-0.89, 5.78, 12.64], [2.62, 4.0, 12.64], [5.65, 9.19, 13.16], [6.45, 0.59, 13.16], [6.92, 2.45, 13.33], [1.73, 2.45, 13.33], [5.19, 7.34, 13.33], [-0.0, 7.34, 13.33], [4.72, 5.48, 13.5], [7.38, 4.3, 13.5], [0.89, 8.89, 14.02], [0.84, 0.89, 14.02], [3.32, 1.77, 14.16], [-1.59, 8.01, 14.16], [8.51, 2.06, 14.33], [3.6, 7.72, 14.33], [-0.86, 4.28, 14.39], [2.59, 5.5, 14.39], [2.59, 9.17, 14.39], [9.51, 0.61, 14.39], [0.47, 6.26, 14.85], [1.26, 3.52, 14.85], [6.08, 7.16, 15.02], [6.02, 2.62, 15.02], [2.59, -0.0, 15.45], [6.05, 4.89, 15.45], [7.78, 7.34, 15.45], [4.32, 2.45, 15.45], [8.18, 5.67, 15.88], [3.92, 4.11, 15.88], [9.21, 0.08, 16.05], [2.9, 9.7, 16.05], [4.32, 7.95, 16.51], [7.78, 1.83, 16.51], [0.86, 3.06, 16.51], [0.86, 6.72, 16.51], [2.57, 6.26, 16.57], [-0.84, 3.52, 16.57], [4.02, 1.28, 16.73], [-2.29, 8.51, 16.73], [1.17, 1.36, 16.88], [0.56, 8.42, 16.88], [7.05, 3.83, 17.4], [5.05, 5.95, 17.4], [3.46, 4.89, 17.57], [5.19, -0.0, 17.57], [0.0, 0.0, 17.57], [-1.73, 4.89, 17.57], [-0.14, 5.95, 17.73], [1.87, 3.83, 17.73], [5.75, 8.42, 18.25], [6.35, 1.36, 18.25], [2.9, 8.51, 18.4], [9.21, 1.28, 18.4], [4.35, 3.52, 18.57], [7.75, 6.26, 18.57], [2.59, 1.83, 18.62], [-0.86, 7.95, 18.62], [6.05, 6.72, 18.62], [6.05, 3.06, 18.62], [-2.29, 9.7, 19.09], [4.02, 0.08, 19.09], [-1.26, 4.11, 19.25], [2.99, 5.67, 19.25], [4.32, 9.78, 19.68], [0.86, 4.89, 19.68], [-0.86, 2.45, 19.68], [2.59, 7.34, 19.68], [0.84, 2.62, 20.11], [0.89, 7.16, 20.11], [6.45, 3.52, 20.28], [5.65, 6.26, 20.28], [7.78, 5.5, 20.74], [4.32, 4.28, 20.74], [4.32, 0.61, 20.74], [-2.59, 9.17, 20.74], [-1.59, 7.72, 20.8], [3.32, 2.06, 20.8], [3.6, 8.01, 20.97], [8.51, 1.77, 20.97], [6.02, 0.89, 21.11], [6.08, 8.89, 21.11], [2.2, 4.3, 21.63], [-0.47, 5.48, 21.63], [-0.0, 7.34, 21.8], [5.19, 7.34, 21.8], [1.73, 2.45, 21.8], [6.92, 2.45, 21.8], [1.26, 0.59, 21.97], [0.47, 9.19, 21.97], [7.83, 4.0, 22.48], [4.29, 5.79, 22.46], [6.78, 6.67, 22.6], [5.32, 3.13, 22.58], [1.6, 6.97, 22.84], [0.14, 2.81, 22.81], [2.59, 9.13, 22.85], [9.51, 0.63, 22.87], [-0.84, 4.28, 22.88], [2.58, 5.51, 22.87], [7.38, 1.38, 23.31], [4.7, 8.41, 23.33], [2.61, 2.26, 23.47], [-0.91, 7.56, 23.46], [6.08, 4.88, 23.9], [-0.9, 9.77, 23.87], [4.3, 2.49, 23.86], [-2.58, 7.33, 23.9], [4.67, 0.8, 24.25], [-3.0, 9.0, 24.35], [2.35, 4.95, 24.52], [-0.51, 4.82, 24.52], [0.92, 3.1, 25.07], [1.0, 6.65, 25.25], [4.31, 7.91, 24.98], [7.78, 1.85, 24.96], [9.47, 1.32, 25.04], [2.62, 8.45, 25.1], [7.49, 6.14, 25.15], [4.7, 3.59, 25.16], [4.72, 6.23, 25.27], [7.47, 3.53, 25.33], [0.18, 8.77, 25.97], [1.65, 1.0, 25.97], [-3.41, 9.75, 26.06], [-1.64, 4.89, 26.06], [3.51, 4.92, 26.09], [5.09, 0.11, 25.85], [6.69, 1.0, 26.1], [5.29, 8.68, 26.23], [2.54, 3.42, 26.62], [-0.66, 6.35, 26.65], [-0.47, 3.64, 26.78], [2.43, 6.16, 26.89], [-2.64, 8.38, 27.04], [4.41, 1.27, 27.17], [6.22, 6.62, 27.02], [6.0, 3.18, 27.05], [2.74, 1.79, 27.12], [-0.97, 7.98, 27.07], [4.75, 4.89, 27.5], [7.54, 4.96, 27.5], [9.82, 0.85, 27.61], [7.76, 0.07, 27.8], [-0.83, 2.56, 28.05], [7.79, 2.25, 28.12], [0.68, 5.3, 39.22], [-0.18, 7.74, 38.09], [0.68, 5.3, 36.49], [-0.18, 7.75, 35.15], [0.73, 5.3, 33.64], [-0.2, 7.75, 32.33], [0.68, 5.33, 30.59], [-0.3, 7.86, 29.51], [5.87, 5.3, 39.22], [5.0, 7.74, 38.09], [5.87, 5.3, 36.49], [5.0, 7.75, 35.15], [5.84, 5.3, 33.72], [5.01, 7.66, 32.41], [5.85, 5.19, 30.86], [4.96, 7.55, 29.68], [9.33, 2.85, 39.22], [8.46, 5.3, 38.09], [9.33, 2.86, 36.49], [8.46, 5.31, 35.15], [-1.01, 2.89, 33.66], [-1.82, 5.27, 32.24], [-0.84, 2.9, 30.73], [8.43, 5.26, 29.48], [2.41, 0.41, 39.22], [1.55, 2.85, 38.09], [2.41, 0.41, 36.49], [1.55, 2.86, 35.15], [2.42, 0.43, 33.68], [1.59, 2.88, 32.25], [2.44, 0.48, 30.78], [1.65, 2.77, 29.34], [4.14, 2.85, 39.22], [3.28, 5.3, 38.09], [4.14, 2.86, 36.49], [3.27, 5.31, 35.15], [4.07, 2.9, 33.68], [3.22, 5.32, 31.98], [4.09, 2.89, 30.71], [2.98, 5.54, 29.0], [7.6, 0.41, 39.22], [6.73, 2.85, 38.09], [7.6, 0.41, 36.49], [6.73, 2.86, 35.15], [7.58, 0.39, 33.74], [6.67, 2.85, 32.52], [7.55, 0.18, 30.94], [6.76, 2.7, 29.95], [7.6, 7.74, 39.22], [10.19, 0.41, 38.09], [7.6, 7.75, 36.49], [10.19, 0.42, 35.15], [7.63, 7.71, 33.71], [10.17, 0.39, 32.39], [7.58, 7.61, 30.86], [10.22, 0.21, 29.74], [2.41, 7.74, 39.22], [5.0, 0.41, 38.09], [2.41, 7.75, 36.49], [5.0, 0.42, 35.15], [2.4, 7.69, 33.66], [4.98, 0.39, 32.3], [2.3, 7.71, 30.7], [4.98, 0.32, 29.48]], "relaxed_positions_A": [[2.89, 2.3, 6.86], [6.27, 4.74, 7.21], [4.39, 2.21, 7.62], [6.03, 1.92, 6.96], [2.37, 5.06, 7.63], [-0.4, 4.88, 7.57], [1.13, 3.18, 7.72], [0.95, 6.58, 8.05], [4.17, 7.96, 8.26], [7.53, 1.71, 7.94], [9.15, 1.07, 7.85], [2.61, 8.51, 7.96], [7.46, 6.0, 8.3], [4.8, 3.78, 8.38], [4.73, 6.34, 8.19], [7.62, 3.45, 8.39], [0.26, 8.62, 8.93], [1.24, 1.22, 8.94], [10.16, 0.24, 9.14], [-1.57, 4.86, 8.99], [3.47, 4.93, 9.06], [1.76, 9.61, 9.18], [6.73, 1.01, 9.41], [5.3, 8.72, 9.31], [2.34, 3.56, 9.75], [-0.52, 6.25, 9.81], [-0.54, 3.62, 9.94], [2.37, 6.26, 9.92], [-2.57, 8.49, 10.01], [4.19, 1.4, 9.41], [6.21, 6.73, 10.05], [6.19, 3.14, 10.21], [2.49, 1.82, 9.97], [-0.86, 7.96, 10.08], [4.67, 4.9, 10.62], [7.5, 4.93, 10.65], [2.14, 9.02, 10.87], [9.82, 0.8, 10.86], [0.88, 4.87, 11.16], [7.76, 0.02, 11.29], [2.6, 7.35, 11.27], [9.49, 2.49, 11.22], [4.29, 7.56, 11.67], [7.8, 2.3, 11.69], [-0.49, 8.42, 11.79], [2.28, 1.38, 11.7], [4.28, 0.58, 12.3], [-2.61, 9.16, 12.22], [7.79, 5.51, 12.27], [4.31, 4.3, 12.24], [5.27, 2.79, 12.27], [6.8, 6.98, 12.3], [0.14, 3.12, 12.5], [1.59, 6.66, 12.5], [-0.89, 5.78, 12.64], [2.62, 4.0, 12.64], [5.65, 9.19, 13.16], [6.45, 0.59, 13.16], [6.92, 2.45, 13.33], [1.73, 2.45, 13.33], [5.19, 7.34, 13.33], [0.0, 7.34, 13.33], [4.72, 5.48, 13.5], [7.38, 4.3, 13.5], [0.89, 8.89, 14.02], [0.84, 0.89, 14.02], [3.32, 1.77, 14.16], [-1.59, 8.01, 14.16], [8.51, 2.06, 14.33], [3.6, 7.72, 14.33], [-0.86, 4.28, 14.39], [2.59, 5.5, 14.39], [2.59, 9.17, 14.39], [9.51, 0.61, 14.39], [0.47, 6.26, 14.85], [1.26, 3.52, 14.85], [6.08, 7.16, 15.02], [6.02, 2.62, 15.02], [2.59, 0.0, 15.45], [6.05, 4.89, 15.45], [7.78, 7.34, 15.45], [4.32, 2.45, 15.45], [8.18, 5.67, 15.88], [3.92, 4.11, 15.88], [9.21, 0.08, 16.05], [2.9, 9.7, 16.05], [4.32, 7.95, 16.51], [7.78, 1.83, 16.51], [0.86, 3.06, 16.51], [0.86, 6.72, 16.51], [2.57, 6.26, 16.57], [-0.84, 3.52, 16.57], [4.02, 1.28, 16.73], [-2.29, 8.51, 16.73], [1.17, 1.36, 16.88], [0.56, 8.42, 16.88], [7.05, 3.83, 17.4], [5.05, 5.95, 17.4], [3.46, 4.89, 17.57], [5.19, 0.0, 17.57], [0.0, 0.0, 17.57], [-1.73, 4.89, 17.57], [-0.14, 5.95, 17.73], [1.87, 3.83, 17.73], [5.75, 8.42, 18.25], [6.35, 1.36, 18.25], [2.9, 8.51, 18.4], [9.21, 1.28, 18.4], [4.35, 3.52, 18.57], [7.75, 6.26, 18.57], [2.59, 1.83, 18.62], [-0.86, 7.95, 18.62], [6.05, 6.72, 18.62], [6.05, 3.06, 18.62], [-2.29, 9.7, 19.09], [4.02, 0.08, 19.09], [-1.26, 4.11, 19.25], [2.99, 5.67, 19.25], [4.32, 9.78, 19.68], [0.86, 4.89, 19.68], [-0.86, 2.45, 19.68], [2.59, 7.34, 19.68], [0.84, 2.62, 20.11], [0.89, 7.16, 20.11], [6.45, 3.52, 20.28], [5.65, 6.26, 20.28], [7.78, 5.5, 20.74], [4.32, 4.28, 20.74], [4.32, 0.61, 20.74], [-2.59, 9.17, 20.74], [-1.59, 7.72, 20.8], [3.32, 2.06, 20.8], [3.6, 8.01, 20.97], [8.51, 1.77, 20.97], [6.02, 0.89, 21.11], [6.08, 8.89, 21.11], [2.2, 4.3, 21.63], [-0.47, 5.48, 21.63], [0.0, 7.34, 21.8], [5.19, 7.34, 21.8], [1.73, 2.45, 21.8], [6.92, 2.45, 21.8], [1.26, 0.59, 21.97], [0.47, 9.19, 21.97], [7.82, 4.0, 22.49], [4.29, 5.79, 22.48], [6.78, 6.67, 22.62], [5.32, 3.13, 22.59], [1.6, 6.97, 22.85], [0.14, 2.81, 22.83], [2.6, 9.13, 22.83], [9.51, 0.63, 22.87], [-0.84, 4.28, 22.88], [2.59, 5.51, 22.88], [7.37, 1.37, 23.31], [4.71, 8.42, 23.33], [2.6, 2.26, 23.48], [-0.89, 7.55, 23.48], [6.07, 4.89, 23.9], [-0.9, 9.77, 23.85], [4.3, 2.48, 23.86], [-2.58, 7.33, 23.91], [4.66, 0.8, 24.26], [-2.99, 9.0, 24.36], [2.35, 4.94, 24.54], [-0.51, 4.83, 24.51], [0.93, 3.12, 25.07], [0.96, 6.67, 25.2], [4.32, 7.92, 24.98], [7.78, 1.85, 24.96], [9.46, 1.32, 25.07], [2.62, 8.45, 25.1], [7.49, 6.14, 25.17], [4.68, 3.58, 25.17], [4.71, 6.25, 25.27], [7.48, 3.53, 25.34], [0.19, 8.78, 26.0], [1.65, 1.02, 25.97], [-3.4, 9.76, 26.06], [-1.63, 4.9, 26.05], [3.54, 4.92, 26.1], [5.1, 0.1, 25.84], [6.69, 0.99, 26.09], [5.3, 8.68, 26.25], [2.54, 3.42, 26.7], [-0.65, 6.36, 26.65], [-0.44, 3.65, 26.78], [2.41, 6.16, 26.86], [-2.63, 8.39, 27.05], [4.43, 1.25, 27.19], [6.22, 6.61, 27.03], [5.99, 3.2, 27.06], [2.77, 1.78, 27.1], [-0.97, 7.98, 27.09], [4.8, 4.92, 27.47], [7.56, 4.95, 27.52], [9.87, 0.86, 27.66], [7.78, 0.09, 27.79], [-0.83, 2.58, 28.04], [7.8, 2.25, 28.06], [0.72, 5.28, 39.13], [-0.15, 7.73, 38.0], [0.72, 5.29, 36.39], [-0.15, 7.73, 35.05], [0.78, 5.27, 33.6], [-0.25, 7.74, 32.33], [0.54, 5.42, 30.68], [-0.41, 8.0, 29.57], [5.91, 5.28, 39.13], [5.04, 7.73, 38.0], [5.9, 5.29, 36.39], [5.04, 7.73, 35.05], [5.85, 5.28, 33.65], [5.01, 7.62, 32.38], [5.85, 5.12, 30.8], [4.84, 7.47, 29.67], [9.37, 2.83, 39.13], [8.5, 5.28, 38.0], [9.36, 2.84, 36.39], [8.5, 5.29, 35.05], [-0.98, 2.83, 33.59], [-1.84, 5.17, 32.25], [-0.73, 2.76, 30.67], [8.46, 5.14, 29.47], [2.45, 0.39, 39.13], [1.58, 2.83, 38.0], [2.45, 0.4, 36.39], [1.58, 2.84, 35.05], [2.41, 0.41, 33.59], [1.65, 2.91, 32.23], [2.37, 0.67, 30.66], [1.74, 3.09, 29.33], [4.18, 2.83, 39.13], [3.31, 5.28, 38.0], [4.18, 2.84, 36.39], [3.31, 5.29, 35.05], [4.09, 2.91, 33.63], [3.17, 5.37, 31.73], [4.18, 2.88, 30.72], [2.66, 5.87, 28.92], [7.64, 0.39, 39.13], [6.77, 2.83, 38.0], [7.63, 0.4, 36.39], [6.77, 2.84, 35.05], [7.61, 0.36, 33.67], [6.67, 2.82, 32.47], [7.61, 0.15, 30.91], [6.84, 2.64, 29.94], [7.64, 7.73, 39.13], [10.23, 0.39, 38.0], [7.63, 7.73, 36.39], [10.23, 0.4, 35.05], [7.63, 7.72, 33.67], [10.19, 0.38, 32.29], [7.54, 7.42, 30.88], [10.27, -0.12, 29.64], [2.45, 7.73, 39.13], [5.04, 0.39, 38.0], [2.45, 7.73, 36.39], [5.04, 0.4, 35.05], [2.42, 7.68, 33.62], [4.96, 0.42, 32.27], [2.19, 7.86, 30.79], [4.96, 0.39, 29.45]], "largest_force_eV_per_A": 0.064}, "notes_on_the_results": {"warnings": ["Y₃Al₅O₁₂'s bare levels, and so the dipole, are those of its partly filled plane, and may be far from a real surface's. So may the line-up, where the crystals hardly bond.", "Alone, the slab of Y₃Al₅O₁₂ has rearranged, moving an atom of O by 2.8 Å. Its bare levels are that slab's, and the work is measured against it.", "The method joins the film to the table's slab again only where under 0.5 J/m² of work is left, so this joined cell is the search's own, and may not be the lowest. A lower one would have a higher work, and could have another line-up and dipole.", "The comparison with measurements had each search's own bare slabs and joined cell, so it doesn't test a work that is found this way."]}, "run_times": ["structure search with the learned potential PET-MAD and D3 (264 atoms): 549 s on 16 vCPUs (Intel Xeon).", "r²SCAN+rVV10 potentials and edges of a bulk crystal in our DFT code (80 atoms): 13 s on 16 vCPUs (AMD EPYC).", "HSE06 band edges of a bulk crystal in our DFT code (80 atoms): 28 s on 60 vCPUs (AMD EPYC).", "r²SCAN+rVV10 relaxation of a slab in our DFT code, 3 runs (64 to 264 atoms): 80 to 1,747 s each on 16 vCPUs (AMD EPYC).", "r²SCAN+rVV10 single point of a slab in our DFT code (264 atoms): 503 s on 60 vCPUs (Intel Xeon).", "r²SCAN+rVV10 single point of a slab in our DFT code, 2 runs (64 to 200 atoms): 79 to 290 s each on 16 vCPUs (AMD EPYC).", "r²SCAN+rVV10 single point of the table's slab in our DFT code (200 atoms): 424 s on 16 vCPUs (Intel Xeon).", "HSE06 band edges of Y₃Al₅O₁₂, at listed points and over the zone, in our DFT code (80 atoms): 61 s on 16 vCPUs (AMD EPYC)."]}